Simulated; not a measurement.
{"formula": "Na4EuGe2S6", "space_group": "C2", "property": "magnetic ground state among collinear orders", "method": {"name": "r²SCAN", "program": "dft", "known_error": "On compounds whose moments are Eu's in our tests, it told rightly whether a magnet has a net moment or is an antiferromagnet in 40 of 65, gave a net moment to 25 of the 51 antiferromagnets, and gave moments to all 6 that have no magnetic order. Its competing phases and elements may have used any of our builds. Put on one zero, their energies agreed within 0.13 meV per atom in nine of ten, but about one magnetic run in fifty ended in another state."}, "notes": ["The moments are spins alone, and a site's is that within a sphere whose radius is about 0.4 of its atom's shortest bond.", "r²SCAN can make the volume of a compound of divalent Eu 5% too small.", "r²SCAN puts europium's filled 4f states too high, so the real gap may be much wider than r²SCAN's."], "caution": "Some of these results are doubtful; see the notes after them.", "structure": {"cell": {"a": 6.834, "b": 11.794, "c": 7.686, "beta": 107.12}, "sites": [["Na", "2a", 0, 0, 0], ["Na", "2a", 0, 0.3201, 0], ["Na", "2a", 0, 0.646, 0], ["Na", "2b", 0, 0.1557, 0.5], ["Eu", "2b", 0, 0.4876, 0.5], ["Ge", "4c", 0.0525, 0.8223, 0.6632], ["S", "4c", 0.2283, 0.8237, 0.2468], ["S", "4c", 0.2367, 0.6648, 0.7509], ["S", "4c", 0.2417, 0.9778, 0.7513]], "relaxed_in": "r²SCAN", "starting_structure": "a guess, made by putting other elements into another crystal's structure, and relaxing or resizing it with learned potentials"}, "values": {"magnetic_order": "ferromagnetic", "kind_of_order_is_decided_in_this_method": false, "net_moment_μB_per_formula_unit": 7.0, "magnetisation_T": 0.28, "site_moments_μB": {"Eu": 6.84}}, "ground_state": {"method": "r²SCAN", "program": "dft", "energy_above_hull_meV_per_atom": 0}, "notes_on_the_results": {"notes": ["The lowest orders that were compared lie within 1 meV per magnetic atom of each other, so in this method the crystal would order only below about 10 K, if at all, unless other pairs of spins couple more strongly.", "The magnetic order is undecided, since the lowest states are too close to rank with confidence. One of them has opposed spins and no net moment, and the values are for another.", "This is the lowest state found from six collinear starts. With the full k-points, and relaxed only where that promised a gain, the best other state, in which the share of Eu–Eu pairs that are opposed is none at 6.82 Å and all at 7.69 Å, lies within 0.1 meV per Eu of it."]}}